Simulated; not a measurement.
{"series": "Pairs of W on a site of Hf with a defect between the sites in polar Hf0.5Zr0.5O2 with its cations ordered, at the charge 0", "what_changes": "the partner", "about": "These values are gathered from the members' own records, and the series may have further members that aren't given here. A pair of members is compared in the methods that have both. The methods disagree on it if two put it in opposite orders, each by more than any stated margin, and it's otherwise too close to tell if one is within that margin. Signs are counted likewise. A percentage is null where the mean size is within the margin. Agreement between methods doesn't show that they're right.", "quantities": [{"quantity": "the relaxation volume, in Å³", "methods_and_checks": ["Plane-wave PAW DFT, from supercells' stresses, with each method on its own lattice. Against measurements, and as a share of their mean size, HSE06 missed the volumes of 12 dopants in Si, Ge, GaAs and diamond by 20% on average, the pressure shifts of 16 levels in Si, Ge, GaAs and InP by 19%, and the traceless dipoles of 6 defects in Si and diamond by 26%, with every clear sign right. Most of those levels' shifts are largely the band's own. No other host was checked, and so no oxide or nitride."], "members": [{"member": "an interstitial H", "HSE06": -2.1, "DD-r²SCAN": -1.8, "r²SCAN": -1.6}, {"member": "an interstitial O", "HSE06": 5.1, "DD-r²SCAN": 4.8, "r²SCAN": 5.3}], "agreement": {"margin": 0.7, "all methods": {"on_each_member's_sign": {"agree": 2, "disagree": 0}, "on_each_pair's_order": {"agree": 1, "disagree": 0}}, "DD-r²SCAN against HSE06": {"on_each_member's_sign": {"agree": 2, "disagree": 0}, "on_each_pair's_order": {"agree": 1, "disagree": 0}, "mean_difference": 0.0, "mean_absolute_difference_as_percent_of_the_mean_size": 8.3, "mean_absolute_difference_in_changes_between_members_as_percent_of_their_mean_size": 8.3}, "r²SCAN against HSE06": {"on_each_member's_sign": {"agree": 2, "disagree": 0}, "on_each_pair's_order": {"agree": 1, "disagree": 0}, "mean_difference": 0.35, "mean_absolute_difference_as_percent_of_the_mean_size": 9.7, "mean_absolute_difference_in_changes_between_members_as_percent_of_their_mean_size": 4.2}}}]}